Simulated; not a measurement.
{"formula": "SrV2O2F8", "space_group": "C2/m", "property": "orbital make-up of the electronic states", "method": {"name": "r²SCAN+rVV10, with Löwdin's projections of the states", "program": "our DFT code", "known_error": "In our tests on 61 crystals, our DFT code and VASP agreed within 0.05 eV on a centre and 1 point on a share nine times in ten, but another choice of orbitals often changes a share by 10 to 60% of itself, and typically moves a centre by 0.1 eV, or by 0.3 for an early metal's d and 0.7 for a metal's p."}, "notes": ["Our DFT code projects the states on free atoms' orbitals, made orthogonal by Löwdin's method, and our own script averages over energy, so counts and shares are approximate.", "A shell's centre is the mean energy of the middle 80% of its filled states, over all its element's atoms, and its marks are the means around their 10% and 90% points. Its count includes its share of the bonds, so a formally empty shell has one too.", "What a shell has below the lowest energy that is counted, as in the 2s bands of N, O and F, is left out, so its count can be short.", "Energies are from the valence-band top, and states are counted down to −12 eV. A shell may have gaps between its marks, so its centre is a mean and needn't be a level. Weight in a distant band can pull a mark far out, and the centre too.", "The shares of the highest filled and the lowest empty state are means over any states that are degenerate with them. Those within 0.3 eV can differ, since a flatter band nearby can outweigh that state.", "The rest of the states lies in shells that aren't named, such as most elements' outer s, or in no orbital, as between the atoms. Most metals' empty p shells aren't projected on, so their neighbours' counts and shares take in part of that weight.", "The empty d shell of Sr is projected on for the shares, and not for the counts.", "The d shell of Sr is wide enough to take in part of the neighbours' states, so its weight in the filled states can be too high.", "The remaining notes are on the crystal's structure and ground state.", "In our tests on thirteen oxides of pentavalent V, the gap in r²SCAN was from 13% narrower than the measured one to 30% wider, and more often wider."], "values": {"filled_shells": {"V 3d": {"electrons_per_atom": 2.7, "centre_eV": -2.8, "lower_mark_eV": -3.8, "upper_mark_eV": -0.8}, "O 2p": {"electrons_per_atom": 4.4, "centre_eV": -1.06, "lower_mark_eV": -2.7, "upper_mark_eV": -0.1}, "F 2p": {"electrons_per_atom": 5.6, "centre_eV": -2.09, "lower_mark_eV": -3.7, "upper_mark_eV": -0.6}}, "shares_within_0.3_eV_of_the_valence_band_top_percent": {"O 2p": 50, "F 2p": 41, "V 3d": 8, "the rest": 1}, "shares_within_0.3_eV_of_the_conduction_band_bottom_percent": {"V 3d": 80, "F 2p": 17, "Sr 4d": 1, "the rest": 2}, "shares_of_the_highest_filled_state_percent": {"O 2p": 47, "F 2p": 45, "V 3d": 6, "Sr 4d": 1, "the rest": 1}, "shares_of_the_lowest_empty_state_percent": {"V 3d": 81, "F 2p": 15, "Sr 4d": 3, "the rest": 1}}, "structure": {"cell": {"a": 7.466, "b": 7.638, "c": 7.207, "beta": 116.1}, "sites": [["Sr", "2a", 0, 0, 0], ["V", "4i", 0.3461, 0, 0.7369], ["O", "4i", 0.3223, 0, 0.5116], ["F", "4i", 0.0954, 0, 0.7103], ["F", "4i", 0.3801, 0, 0.0963], ["F", "8j", 0.1433, 0.2683, 0.2048]], "relaxed_in": "r²SCAN+rVV10", "starting_structure": "a guess, made by putting other elements into another crystal's structure, and relaxing or resizing it with learned potentials"}, "ground_state": {"method": "r²SCAN+rVV10", "program": "our DFT code", "energy_above_hull_meV_per_atom": 0, "magnetic_order": "none"}, "run_times": {"this_property": ["Our DFT code, r²SCAN+rVV10 single point with density of states, 2 runs (13 atoms, 100 k-points, 1,089-point k-mesh for the density of states): 20 to 23 s each on 16 vCPUs (AMD EPYC).", "Of these, the runs added for the analysis of the shells (methods run: r²SCAN+rVV10) used 5.3 vCPU-minutes.", "Of these, the runs added for the analysis of the band edges (methods run: r²SCAN+rVV10) used 6.1 vCPU-minutes.", "A calculation may also rest on runs that weren't added for it."]}}